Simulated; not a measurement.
{"series": "Pairs of a vacancy of La with a defect on a site of La in hexagonal La2O3, at the charge -2", "what_changes": "the partner", "about": "These values are gathered from the members' own records, and the series may have further members that aren't given here. A pair of members is compared in the methods that have both. The methods disagree on it if two put it in opposite orders, each by more than any stated margin, and it's otherwise too close to tell if one is within that margin. Signs are counted likewise. A percentage is null where the mean size is within the margin. Agreement between methods doesn't show that they're right.", "quantities": [{"quantity": "the relaxation volume with the Fermi level tied to the valence band's edge, in Å³", "methods_and_checks": ["Plane-wave PAW DFT, from supercells' stresses, with each method on its own lattice. Against measurements, and as a share of their mean size, HSE06 missed the volumes of 12 dopants in Si, Ge, GaAs and diamond by 20% on average, the pressure shifts of 16 levels in Si, Ge, GaAs and InP by 19%, and the traceless dipoles of 6 defects in Si and diamond by 26%, with every clear sign right. Most of those levels' shifts are largely the band's own. No other host was checked, and so no oxide or nitride."], "members": [{"member": "Ge on a site of La", "note": "The stress and the energies under pressure disagree on this volume."}, {"member": "Hf on a site of La", "HSE06": 7.0, "DD-r²SCAN": 4.3}, {"member": "Si on a site of La", "note": "The stress and the energies under pressure disagree on this volume.", "DD-r²SCAN": -4.3}, {"member": "Zr on a site of La"}]}]}